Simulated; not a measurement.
{"formula": "Ba(AsF6)F", "space_group": "P-1", "property": "phonon spectrum", "method": {"name": "harmonic phonons by finite displacements in r²SCAN", "program": "The DFT code for the forces and phonopy 4.13 for the interpolation, with our own scripts for the force constants and sums", "known_error": "In our tests of r²SCAN on insulators without moments, the highest optical frequency at Γ, without any longitudinal shift, was typically 1.3% from the measured one (91 crystals) and the entropy at 298 K 1.2% (62), with nine in ten within about 6 and 4%, but one soft polar mode was 30% too low."}, "notes": ["The force constants are from frozen waves at 8 distinct wavevectors, on a superlattice that is at least 9 Å across.", "The LO–TO splitting is from Born charges and ε∞ found by perturbation theory with r²SCAN.", "The optical frequencies at Γ are without the shift of the longitudinal modes.", "On a superlattice under 10 Å across the displacements may be off by 5% or more, since it has few of the long waves on which they rest.", "The sums over the modes are given whether or not the crystal survives to each temperature, and leave out anharmonicity and thermal expansion.", "An instability between the calculated wavevectors could be missed, as could a weak one to a uniform strain.", "The Debye temperature is that of a Debye spectrum with the same mean frequency, and can lie far from the usual one, which rests on the sound waves.", "The dispersion's lines are in the reciprocal axes of the conventional cell, and run from Γ up to the wave that doubles the primitive cell. A point with * is interpolated, which is least sure for the lowest branches, and can make a real mode imaginary. At ζ = 0 the longitudinal modes have their shift for that direction. On a superlattice under 10 Å across, a low mode with * can be off by half or more, as one was in our test of HfVGe.", "Wavevectors q are in the reciprocal axes of the conventional cell.", "The remaining notes are on the crystal's structure and ground state.", "The gap of a halide in r²SCAN is typically 25 to 35% too narrow, by our tests."], "values": {"has_imaginary_modes": false, "highest_frequency_cm-1": 742, "optical_frequencies_at_gamma_cm-1": [51, 54, 57, 65, 73, 77, 85, 87, 88, 92, 96, 100, 101, 107, 127, 141, 166, 240, 244, 244, 247, 250, 250, 252, 262, 280, 304, 352, 358, 359, 365, 370, 371, 372, 374, 378, 390, 393, 402, 552, 557, 559, 571, 656, 662, 675, 678, 684, 692, 697, 705], "highest_longitudinal_frequency_at_gamma_cm-1": 742, "frequencies_at_zone_boundary_cm-1": {"q = (0, 1/2, 0)": [33, 36, 37, 50, 56, 69, 69, 76, 78, 82, 83, 88, 97, 97, 101, 102, 107, 129, 137, 180, 240, 240, 246, 248, 249, 250, 251, 265, 297, 304, 354, 357, 358, 364, 370, 372, 373, 373, 386, 395, 402, 403, 553, 556, 561, 567, 657, 662, 675, 680, 692, 697, 708, 733], "q = (0, 0, 1/2)": [33, 39, 41, 44, 53, 60, 68, 68, 71, 84, 85, 91, 93, 98, 100, 105, 107, 132, 144, 170, 240, 241, 244, 248, 249, 250, 252, 265, 302, 303, 354, 358, 361, 363, 369, 370, 373, 374, 381, 393, 405, 412, 551, 558, 563, 565, 660, 662, 678, 678, 683, 697, 715, 725], "q = (0, 1/2, 1/2)": [36, 40, 42, 48, 50, 59, 66, 75, 79, 82, 87, 90, 94, 98, 103, 103, 112, 135, 142, 185, 239, 241, 244, 246, 247, 250, 254, 266, 286, 303, 354, 359, 361, 363, 369, 371, 371, 374, 380, 386, 408, 409, 553, 557, 560, 563, 656, 660, 673, 678, 685, 690, 721, 742], "q = (1/2, 0, 0)": [43, 52, 54, 61, 63, 74, 75, 79, 80, 88, 91, 94, 97, 99, 109, 121, 139, 143, 154, 157, 227, 229, 235, 236, 241, 247, 249, 255, 328, 332, 354, 357, 359, 361, 363, 368, 378, 387, 390, 391, 400, 406, 552, 562, 567, 572, 662, 662, 676, 680, 689, 692, 702, 723], "q = (1/2, 0, 1/2)": [44, 52, 60, 60, 64, 69, 70, 78, 82, 84, 85, 95, 98, 106, 115, 115, 136, 152, 156, 156, 224, 230, 235, 236, 246, 246, 250, 253, 325, 331, 353, 356, 358, 360, 365, 370, 374, 385, 387, 395, 397, 412, 555, 562, 566, 574, 659, 664, 675, 681, 685, 694, 701, 721], "q = (1/2, 1/2, 1/2)": [50, 51, 61, 62, 69, 72, 77, 78, 81, 85, 94, 96, 97, 98, 112, 117, 132, 142, 156, 157, 223, 228, 234, 236, 242, 245, 254, 255, 324, 331, 354, 356, 359, 360, 365, 368, 379, 381, 391, 395, 401, 405, 554, 562, 574, 580, 660, 662, 677, 678, 690, 697, 703, 703], "q = (1/2, 1/2, 0)": [53, 53, 57, 57, 59, 69, 71, 77, 82, 88, 93, 94, 98, 100, 112, 123, 135, 137, 156, 156, 224, 227, 234, 237, 241, 247, 253, 254, 328, 331, 353, 357, 361, 364, 365, 366, 377, 380, 391, 394, 401, 405, 557, 561, 571, 574, 660, 662, 675, 681, 693, 693, 705, 706]}, "dispersion_cm-1": {"(ζ, 0, 0)": {"ζ = 0": [0, 0, 0, 54, 57, 62, 70, 75, 77, 85, 87, 88, 92, 96, 100, 101, 107, 127, 141, 166, 243, 244, 247, 249, 250, 251, 262, 278, 290, 304, 353, 358, 359, 365, 370, 371, 374, 378, 390, 393, 402, 406, 552, 557, 559, 573, 658, 662, 678, 683, 692, 697, 705, 723], "ζ = 1/4*": [26, 34, 53, 58, 60, 70, 72, 79, 84, 85, 90, 91, 94, 102, 106, 110, 115, 131, 146, 163, 237, 240, 242, 243, 247, 249, 252, 255, 312, 322, 355, 358, 359, 362, 363, 368, 378, 388, 390, 391, 399, 406, 552, 559, 565, 570, 659, 664, 679, 685, 688, 692, 702, 723], "ζ = 1/2": [43, 52, 54, 61, 63, 74, 75, 79, 80, 88, 91, 94, 97, 99, 109, 121, 139, 143, 154, 157, 227, 229, 235, 236, 241, 247, 249, 255, 328, 332, 354, 357, 359, 361, 363, 368, 378, 387, 390, 391, 400, 406, 552, 562, 567, 572, 662, 662, 676, 680, 689, 692, 702, 723]}, "(0, ζ, 0)": {"ζ = 0": [0, 0, 0, 51, 54, 57, 71, 73, 77, 85, 87, 91, 92, 100, 101, 107, 117, 127, 141, 177, 240, 244, 244, 247, 250, 250, 252, 262, 298, 304, 353, 359, 359, 365, 370, 371, 372, 374, 390, 393, 402, 402, 553, 557, 559, 572, 657, 662, 676, 678, 691, 697, 705, 734], "ζ = 1/4*": [19, 23, 36, 49, 54, 59, 69, 74, 78, 83, 85, 91, 94, 98, 102, 106, 111, 128, 139, 179, 240, 242, 245, 248, 249, 250, 252, 264, 297, 304, 354, 357, 359, 364, 370, 371, 372, 374, 387, 395, 400, 404, 553, 557, 560, 570, 657, 662, 675, 679, 690, 700, 704, 734], "ζ = 1/2": [33, 36, 37, 50, 56, 69, 69, 76, 78, 82, 83, 88, 97, 97, 101, 102, 107, 129, 137, 180, 240, 240, 246, 248, 249, 250, 251, 265, 297, 304, 354, 357, 358, 364, 370, 372, 373, 373, 386, 395, 402, 403, 553, 556, 561, 567, 657, 662, 675, 680, 692, 697, 708, 733]}, "(0, 0, ζ)": {"ζ = 0": [0, 0, 0, 51, 54, 57, 68, 77, 83, 85, 87, 89, 92, 100, 100, 107, 107, 127, 141, 169, 240, 244, 244, 247, 250, 250, 252, 262, 304, 311, 352, 359, 363, 365, 370, 371, 372, 374, 378, 393, 402, 414, 552, 557, 559, 571, 661, 662, 678, 680, 685, 697, 705, 731], "ζ = 1/4*": [19, 22, 36, 49, 53, 55, 64, 73, 82, 83, 88, 90, 94, 96, 101, 105, 108, 131, 142, 170, 240, 242, 245, 247, 249, 250, 252, 263, 303, 306, 353, 358, 362, 365, 370, 370, 373, 374, 379, 394, 403, 413, 551, 557, 560, 569, 660, 662, 677, 680, 684, 698, 709, 729], "ζ = 1/2": [33, 39, 41, 44, 53, 60, 68, 68, 71, 84, 85, 91, 93, 98, 100, 105, 107, 132, 144, 170, 240, 241, 244, 248, 249, 250, 252, 265, 302, 303, 354, 358, 361, 363, 369, 370, 373, 374, 381, 393, 405, 412, 551, 558, 563, 565, 660, 662, 678, 678, 683, 697, 715, 725]}}, "density_of_states": {"bin_width_cm-1": 40, "percent_of_modes": [2, 14, 14, 5, 2, 4, 11, 2, 7, 14, 3, 0, 0, 3, 4, 0, 6, 8, 1]}, "mean_frequency_cm-1": 308, "mean_frequency_by_element_cm-1": {"Ba": 93, "As": 351, "F": 332}, "debye_temperature_of_the_mean_frequency_K": 591, "widest_gap_cm-1": 134, "branch_groups": [{"branches": 20, "range_cm-1": [0, 195], "kinetic_energy_percent": {"F": 59, "Ba": 29, "As": 12}}, {"branches": 10, "range_cm-1": [222, 332], "kinetic_energy_percent": {"F": 98}}, {"branches": 12, "range_cm-1": [352, 417], "kinetic_energy_percent": {"F": 85, "As": 14}}, {"branches": 4, "range_cm-1": [551, 580], "kinetic_energy_percent": {"F": 99}}, {"branches": 2, "range_cm-1": [656, 666], "kinetic_energy_percent": {"F": 90}}, {"branches": 6, "range_cm-1": [673, 742], "kinetic_energy_percent": {"F": 74, "As": 26}}], "zero_point_energy_meV_per_atom": 57.3, "vibrational_free_energy_meV_per_atom": {"50 K": 57, "100 K": 53, "200 K": 39, "298 K": 16, "600 K": -90, "1000 K": -288}, "vibrational_entropy_J_per_K_mol_atoms": {"50 K": 3.5, "100 K": 9.0, "200 K": 18.4, "298 K": 25.7, "600 K": 41.1, "1000 K": 53.3}, "isochoric_heat_capacity_J_per_K_mol_atoms": {"50 K": 5.7, "100 K": 10.4, "200 K": 16.7, "298 K": 20.0, "600 K": 23.4, "1000 K": 24.4}, "isochoric_specific_heat_at_298_K_J_per_g_K": 0.522, "mean_on_site_force_constant_N_per_m": {"Ba": 93, "As": 837, "F": 170}, "rms_displacement_along_one_axis_at_298_K_Å": {"Ba": 0.115, "As": 0.109, "F": 0.15}, "rms_displacement_along_one_axis_at_0_K_Å": {"Ba": 0.041, "As": 0.041, "F": 0.069}, "rms_displacement_by_axis_at_298_K_Å": {"Ba": {"a": 0.102, "b": 0.127, "c": 0.118}, "As": {"a": 0.11, "b": 0.107, "c": 0.108}, "F": {"a": 0.147, "b": 0.148, "c": 0.155}}}, "structure": {"cell": {"a": 4.75, "b": 7.469, "c": 7.633, "alpha": 106.83, "beta": 102.17, "gamma": 90.23}, "sites": [["Ba", "2i", 0.1691, 0.3368, 0.2783], ["As", "2i", 0.3543, 0.1872, 0.7902], ["F", "2i", 0.0882, 0.0642, 0.846], ["F", "2i", 0.1305, 0.1816, 0.5783], ["F", "2i", 0.212, 0.3956, 0.9007], ["F", "2i", 0.2851, 0.5809, 0.5994], ["F", "2i", 0.3776, 0.6884, 0.2565], ["F", "2i", 0.4258, 0.7995, 0.9905], ["F", "2i", 0.4899, 0.977, 0.6895]], "relaxed_in": "r²SCAN", "starting_structure": "a guess, made by putting other elements into another crystal's structure, and relaxing or resizing it with learned potentials"}, "ground_state": {"method": "r²SCAN", "program": "dft", "energy_above_hull_meV_per_atom": 0, "magnetic_order": "none"}, "notes_on_the_results": {"notes": ["The zone's boundary is listed only where a wave doubles the cell. The softest mode there has 59% of its kinetic energy on Ba, 28% on F and 13% on As."]}, "run_times": {"this_property": ["r²SCAN single point, 55 runs (18 atoms, 48 k-points): 19 to 22 s each on 4 vCPUs (AMD EPYC), summing to 18 min.", "r²SCAN single point, 189 runs (36 atoms, 24 k-points): 7 to 21 s each on 16 vCPUs, summing to 42 min.", "r²SCAN DFPT permittivity and Born charges with their ground state (18 atoms, 45 k-points, further k-points of its own for the field's response): 26 s on 16 vCPUs (AMD EPYC).", "phonopy, phonon spectrum and thermal properties from given force constants (18 atoms): 8 s on 4 vCPUs (AMD EPYC).", "phonopy, phonon density of states from given force constants (18 atoms): 4 s on 4 vCPUs (AMD EPYC).", "phonopy, phonon dispersion from given force constants (18 atoms): 1 s on 4 vCPUs (AMD EPYC).", "Together these used 13 vCPU-hours."]}}